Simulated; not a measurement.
{"series": "Competing phases: Ruddlesden–Popper Baₙ₊₁TiₙO₃ₙ₊₁, stress-free", "what_changes": "n", "about": "These values are gathered from the members' own records, and the series may have further members that aren't given here. A pair of members is compared in the methods that have both. The methods disagree on it if two put it in opposite orders, each by more than any stated margin, and it's otherwise too close to tell if one is within that margin. Signs are counted likewise. A percentage is null where the mean size is within the margin. Agreement between methods doesn't show that they're right.", "quantities": [{"quantity": "its energy over the compounds into which it could split, in meV per formula unit", "methods_and_checks": ["DFT in VASP at 0 K, in small ordered cells, from structures that the learned potential PET-MAD proposed. Each functional has its own relaxations, but for HSE06, which is on the r²SCAN+rVV10 structures. For such cells it has no check against measurements."], "members": [{"member": "1", "r²SCAN+rVV10": -332.2, "PBEsol": -341.7, "LDA": -357.1, "HSE06": -360.5}, {"member": "2", "r²SCAN+rVV10": -377.2, "PBEsol": -391.0, "LDA": -409.4, "HSE06": -403.3}, {"member": "3", "r²SCAN+rVV10": -381.0, "PBEsol": -397.0, "LDA": -416.3, "HSE06": -404.0}, {"member": "4", "r²SCAN+rVV10": -379.9, "PBEsol": -396.6, "LDA": -417.0, "HSE06": -401.4}], "agreement": {"margin": 1.5, "all methods": {"on_each_member's_sign": {"agree": 4, "disagree": 0}, "on_each_pair's_order": {"agree": 3, "disagree": 1, "too_close_to_tell": 2}}, "PBEsol against r²SCAN+rVV10": {"on_each_member's_sign": {"agree": 4, "disagree": 0}, "on_each_pair's_order": {"agree": 5, "disagree": 0, "too_close_to_tell": 1}, "mean_difference": -14.0, "mean_absolute_difference_as_percent_of_the_mean_size": 3.8, "mean_absolute_difference_in_changes_between_members_as_percent_of_their_mean_size": 16.0}, "LDA against r²SCAN+rVV10": {"on_each_member's_sign": {"agree": 4, "disagree": 0}, "on_each_pair's_order": {"agree": 5, "disagree": 0, "too_close_to_tell": 1}, "mean_difference": -32.4, "mean_absolute_difference_as_percent_of_the_mean_size": 8.8, "mean_absolute_difference_in_changes_between_members_as_percent_of_their_mean_size": 26.6}, "HSE06 against r²SCAN+rVV10": {"on_each_member's_sign": {"agree": 4, "disagree": 0}, "on_each_pair's_order": {"agree": 3, "disagree": 1, "too_close_to_tell": 2}, "mean_difference": -24.7, "mean_absolute_difference_as_percent_of_the_mean_size": 6.7, "mean_absolute_difference_in_changes_between_members_as_percent_of_their_mean_size": 15.8}}}]}